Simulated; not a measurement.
{"formula": "MnAs2S4", "space_group": "C2/m", "property": "Bader charges", "method": {"name": "r²SCAN+rVV10, with Bader's analysis of the density", "program": "our DFT code", "known_error": "In our tests on over 100 crystals, our DFT code's and VASP's mean charges of an element differed by 0.01 e in the median, and by about 0.3 e at most, in perchlorates, where our DFT code's match a calculation with all the electrons."}, "notes": ["Sites are numbered by element in the order of the structure's list, and are given only where an element's atoms differ by 0.05 e or more.", "A Bader charge is not an oxidation state: in a salt it's usually smaller, and in an alloy it also counts how the atoms share the space.", "Our own script averages the atoms' charges, and gives any maximum of the density on a bond between two like atoms of a non-metal or metalloid to those atoms.", "The remaining notes are on the crystal's structure and ground state.", "Without a U, the gap in r²SCAN+rVV10 of a compound with moments on an open d shell can be several times too narrow.", "r²SCAN+rVV10 can choose the wrong magnetic order, or give one to a crystal that really has none."], "structure": {"cell": {"a": 12.737, "b": 3.573, "c": 14.489, "beta": 115.61}, "sites": [["Mn", "2a", 0, 0, 0], ["Mn", "2c", 0, 0, 0.5], ["As", "4i", 0.2435, 0, 0.3805], ["As", "4i", 0.3643, 0, 0.1247], ["S", "4i", 0.0043, 0, 0.1768], ["S", "4i", 0.1746, 0, 0.6783], ["S", "4i", 0.3426, 0, 0.9613], ["S", "4i", 0.3866, 0, 0.5433]], "relaxed_in": "r²SCAN+rVV10", "starting_structure": "a guess, made by putting other elements into a known structure and scaling its cell"}, "values": {"mean_charges_e": {"Mn": 1.28, "As": 0.91, "S": -0.77}, "charges_of_unlike_sites_e": {"S1": -0.7, "S2": -0.71, "S3": -0.83, "S4": -0.85}, "mean_basin_volumes_Å3": {"Mn": 11.2, "As": 17.8, "S": 25.4}}, "ground_state": {"method": "r²SCAN+rVV10", "program": "our DFT code", "energy_above_hull_meV_per_atom": 30, "magnetic_order": "antiferromagnetic"}, "run_times": {"this_property": ["Our DFT code, r²SCAN+rVV10 single point with Bader charges (28 atoms, 72 k-points, spin-polarised): 52 s on 16 vCPUs (AMD EPYC)."]}}